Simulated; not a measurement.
{"series": "Reactions of RuF5 in the gas: abstraction at Ru–F", "what_changes": "the other molecule", "about": "These values are gathered from the members' own records, and the series may have further members that aren't given here. A pair of members is compared in the methods that have both. The methods disagree on it if two put it in opposite orders, each by more than any stated margin, and it's otherwise too close to tell if one is within that margin. Signs are counted likewise. A percentage is null where the mean size is within the margin. Agreement between methods doesn't show that they're right.", "quantities": [{"quantity": "the reaction's enthalpy at 298 K, in kJ/mol", "methods_and_checks": ["Single points in def2-TZVPD in PySCF, on ωB97X-D3(BJ) structures (or in a few cases ωB97X-V's) that the learned potential OrbMol-v2 proposed, with harmonic thermal terms. Each is one reaction of free molecules in the gas, which was listed by rule, and the pair may react faster in another way. Against measurements on small molecules, ωB97M-V missed three of our five marks. Its reaction enthalpies are off by 7 kJ/mol on average (8%) in 27 cases with no transition metal, which passed, and by 20 (24%) in 14 with one, which missed. Its 16 rates of abstraction are off threefold on average, which passed. Its 12 other rates are off twentyfold, and their changes between like cases by 106%, which missed. The worst are its only two of transition metals: Ti(NMe2)4 with NH3 is ten million times too slow, for no known reason, and Fe(CO)4 with H2, which changes spin, 20,000 times too fast. Its 20 activation energies are off by 7 kJ/mol (42%), which missed. In that order CCSD(T), which lacks that Ti case, is off by 6%, 16%, elevenfold, eightfold and 21%. Four more cases have no calculated rate. Nearly all the rates are of silanes and germanes, and none is of Mo, W, Ru, Rh or Ir, nor of an exchange between centres, a silylation, an addition to an oxo or a transfer of O."], "members": [{"member": "RuF5 + CH3 → RuF4 + CH3F (RuF5 as a quartet) (RuF4 as a quintet)", "note": "Its own record has doubts.", "ωB97M-V": -229.3, "PW6B95-D3(BJ)": -216.4, "PBE0-D3(BJ)": -208.3, "r²SCAN-D4": -153.6}, {"member": "RuF5 + GeH3 → RuF4 + GeH3F (RuF5 as a quartet) (RuF4 as a quintet)", "note": "Its own record has doubts.", "ωB97M-V": -292.9, "PW6B95-D3(BJ)": -278.3, "PBE0-D3(BJ)": -269.6, "r²SCAN-D4": -229.7}, {"member": "RuF5 + H → RuF4 + HF (RuF5 as a quartet) (RuF4 as a quintet)", "note": "Its own record has doubts.", "ωB97M-V": -326.4, "PW6B95-D3(BJ)": -309.6, "PBE0-D3(BJ)": -304.2, "r²SCAN-D4": -263.7}, {"member": "RuF5 + SiCl3 → RuF4 + SiCl3F (RuF5 as a quartet) (RuF4 as a quintet)", "ωB97M-V": -412.7, "PW6B95-D3(BJ)": -382.3, "PBE0-D3(BJ)": -372.9, "r²SCAN-D4": -336.9}, {"member": "RuF5 + SiH3 → RuF4 + SiH3F (RuF5 as a quartet) (RuF4 as a quintet)", "ωB97M-V": -395.0, "PW6B95-D3(BJ)": -372.4, "PBE0-D3(BJ)": -358.9, "r²SCAN-D4": -319.8}], "agreement": {"margin": 4.0, "all methods": {"on_each_member's_sign": {"agree": 5, "disagree": 0}, "on_each_pair's_order": {"agree": 10, "disagree": 0}}, "PW6B95-D3(BJ) against ωB97M-V": {"on_each_member's_sign": {"agree": 5, "disagree": 0}, "on_each_pair's_order": {"agree": 10, "disagree": 0}, "mean_difference": 19.5, "mean_absolute_difference_as_percent_of_the_mean_size": 5.9, "mean_absolute_difference_in_changes_between_members_as_percent_of_their_mean_size": 9.2}, "PBE0-D3(BJ) against ωB97M-V": {"on_each_member's_sign": {"agree": 5, "disagree": 0}, "on_each_pair's_order": {"agree": 10, "disagree": 0}, "mean_difference": 28.5, "mean_absolute_difference_as_percent_of_the_mean_size": 8.6, "mean_absolute_difference_in_changes_between_members_as_percent_of_their_mean_size": 11.0}, "r²SCAN-D4 against ωB97M-V": {"on_each_member's_sign": {"agree": 5, "disagree": 0}, "on_each_pair's_order": {"agree": 10, "disagree": 0}, "mean_difference": 70.5, "mean_absolute_difference_as_percent_of_the_mean_size": 21.3, "mean_absolute_difference_in_changes_between_members_as_percent_of_their_mean_size": 8.3}}}, {"quantity": "the enthalpy of the fastest path's highest saddle over the free reactants at 298 K, in kJ/mol", "methods_and_checks": ["Single points in def2-TZVPD in PySCF, on ωB97X-D3(BJ) structures (or in a few cases ωB97X-V's) that the learned potential OrbMol-v2 proposed, with harmonic thermal terms. Each is one reaction of free molecules in the gas, which was listed by rule, and the pair may react faster in another way. Against measurements on small molecules, ωB97M-V missed three of our five marks. Its reaction enthalpies are off by 7 kJ/mol on average (8%) in 27 cases with no transition metal, which passed, and by 20 (24%) in 14 with one, which missed. Its 16 rates of abstraction are off threefold on average, which passed. Its 12 other rates are off twentyfold, and their changes between like cases by 106%, which missed. The worst are its only two of transition metals: Ti(NMe2)4 with NH3 is ten million times too slow, for no known reason, and Fe(CO)4 with H2, which changes spin, 20,000 times too fast. Its 20 activation energies are off by 7 kJ/mol (42%), which missed. In that order CCSD(T), which lacks that Ti case, is off by 6%, 16%, elevenfold, eightfold and 21%. Four more cases have no calculated rate. Nearly all the rates are of silanes and germanes, and none is of Mo, W, Ru, Rh or Ir, nor of an exchange between centres, a silylation, an addition to an oxo or a transfer of O."], "members": [{"member": "RuF5 + CH3 → RuF4 + CH3F (RuF5 as a quartet) (RuF4 as a quintet)", "note": "Its own record has doubts.", "ωB97M-V": -36.2, "PW6B95-D3(BJ)": -31.3, "PBE0-D3(BJ)": -21.0, "r²SCAN-D4": -20.5}, {"member": "RuF5 + H → RuF4 + HF (RuF5 as a quartet) (RuF4 as a quintet)", "note": "Its own record has doubts.", "ωB97M-V": -28.9, "PW6B95-D3(BJ)": -35.1, "PBE0-D3(BJ)": -34.1, "r²SCAN-D4": -49.7}], "agreement": {"margin": 4.0, "all methods": {"on_each_member's_sign": {"agree": 2, "disagree": 0}, "on_each_pair's_order": {"agree": 0, "disagree": 1}}, "PW6B95-D3(BJ) against ωB97M-V": {"on_each_member's_sign": {"agree": 2, "disagree": 0}, "on_each_pair's_order": {"agree": 0, "disagree": 0, "too_close_to_tell": 1}, "mean_difference": -0.65, "mean_absolute_difference_as_percent_of_the_mean_size": 17.1, "mean_absolute_difference_in_changes_between_members_as_percent_of_their_mean_size": 152.1}, "PBE0-D3(BJ) against ωB97M-V": {"on_each_member's_sign": {"agree": 2, "disagree": 0}, "on_each_pair's_order": {"agree": 0, "disagree": 1}, "mean_difference": 5.0, "mean_absolute_difference_as_percent_of_the_mean_size": 31.3, "mean_absolute_difference_in_changes_between_members_as_percent_of_their_mean_size": 279.5}, "r²SCAN-D4 against ωB97M-V": {"on_each_member's_sign": {"agree": 2, "disagree": 0}, "on_each_pair's_order": {"agree": 0, "disagree": 1}, "mean_difference": -2.55, "mean_absolute_difference_as_percent_of_the_mean_size": 56.1, "mean_absolute_difference_in_changes_between_members_as_percent_of_their_mean_size": 500.0}}}]}